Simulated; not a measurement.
{"series": "Ta vacancy at the dislocations of Ta", "what_changes": "the dislocation", "about": "These values are gathered from the members' own records, and the series may have further members that aren't given here. A pair of members is compared in the methods that have both. The methods disagree on it if two put it in opposite orders, each by more than any stated margin, and it's otherwise too close to tell if one is within that margin. Signs are counted likewise. A percentage is null where the mean size is within the margin. Agreement between methods doesn't show that they're right.", "quantities": [{"quantity": "the binding energy at the best place found, in eV (positive for attraction)", "methods_and_checks": ["Plane-wave PAW DFT, on periodic arrays of dislocations 1 to 4 nm apart. PBEsol relaxed the structures, or RPBE those of Fe, Co and Ni, and the other methods are single points. This kind of calculation narrowly missed its check against measurements. r²SCAN gave 9 of 13 bindings within a factor of 1.5 (median error 18%), while H in Al, N in Fe, O in Ta and Ag in Al were 36 to 70% too weak. Differences between like cases had 13 of 16 signs right, but a median error of 53%, where 50% was allowed. That covers only the hosts Al, Fe, Ni, Cu, Ag, Ta and W."], "members": [{"member": "1/2⟨111⟩ 71° mixed dislocation"}, {"member": "1/2⟨111⟩ edge dislocation", "PBEsol": 1.98, "r²SCAN": 1.96, "RPBE": 1.8}, {"member": "1/2⟨111⟩ screw dislocation", "PBEsol": 0.56, "r²SCAN": 0.53, "RPBE": 0.5}, {"member": "⟨100⟩ edge dislocation", "PBEsol": 2.7, "r²SCAN": 2.67, "RPBE": 2.43}]}]}